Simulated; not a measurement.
{"formula": "GdSb3O9", "space_group": "P2_1/m", "property": "Bader charges", "method": {"name": "r²SCAN, with Bader's analysis of the density", "program": "our DFT code", "known_error": "In our tests on over 100 crystals, our DFT code's and VASP's mean charges of an element differed by 0.01 e in the median, and by about 0.3 e at most, in perchlorates, where our DFT code's match a calculation with all the electrons."}, "notes": ["Sites are numbered by element in the order of the structure's list, and are given only where an element's atoms differ by 0.05 e or more.", "A Bader charge is not an oxidation state: in a salt it's usually smaller, and in an alloy it also counts how the atoms share the space.", "Our own script averages the atoms' charges, and gives any maximum of the density on a bond between two like atoms of a non-metal or metalloid to those atoms.", "The values leave out spin–orbit coupling.", "The remaining notes are on the crystal's structure and ground state.", "The gap in r²SCAN is typically 20 to 30% too narrow, by our tests.", "r²SCAN can choose the wrong magnetic order, or give one to a crystal that really has none."], "structure": {"cell": {"a": 5.375, "b": 7.443, "c": 8.075, "beta": 93.67}, "sites": [["Gd", "2e", 0.0333, 0.25, 0.4356], ["Sb", "2a", 0, 0, 0], ["Sb", "4f", 0.471, 0.0051, 0.699], ["O", "2e", 0.112, 0.25, 0.987], ["O", "2e", 0.3435, 0.25, 0.658], ["O", "2e", 0.4153, 0.25, 0.309], ["O", "4f", 0.1469, 0.5586, 0.7806], ["O", "4f", 0.2663, 0.5392, 0.4719], ["O", "4f", 0.3198, 0.5648, 0.114]], "relaxed_in": "r²SCAN", "starting_structure": "a guess, made by putting other elements into another crystal's structure, and relaxing or resizing it with learned potentials"}, "values": {"mean_charges_e": {"Gd": 2.25, "Sb": 3.12, "O": -1.29}, "charges_of_unlike_sites_e": {"Sb1": 3.17, "Sb2": 3.1, "O1": -1.26, "O2": -1.3, "O3": -1.31, "O4": -1.3, "O5": -1.32, "O6": -1.25}, "mean_basin_volumes_Å3": {"Gd": 14.1, "Sb": 9.0, "O": 13.3}}, "ground_state": {"method": "r²SCAN", "program": "our DFT code", "energy_above_hull_meV_per_atom": 0, "magnetic_order": "antiferromagnetic"}, "run_times": {"this_property": ["Our DFT code, r²SCAN single point with Bader charges (26 atoms, 126 k-points, spin-polarised): 2.3 min on 16 vCPUs (Intel Xeon)."]}}